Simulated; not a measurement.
{"material": "P4₂/mnm MgF₂(100) on R-3m BaGeF₆(11-20)", "family": "junctions of semiconductors and insulators", "design": {"substrate": "BaGeF6", "film": "MgF2", "fit": 1}, "method": "One abrupt interface between two stoichiometric slabs in vacuum, at 0 K, with the film strained to the substrate. Indices are on the axes of each space group's standard setting. Each crystal was relaxed beforehand in r²SCAN+rVV10 in VASP. The learned potential PET-MAD ranked its faces and endings, and with D3 chose the arrangement, and but for magnetic metals and some other magnets set the film's thinning and inner displacements and each slab's far face, which DFT holds as they are. r²SCAN+rVV10 in our DFT code (PAW, 480 eV, dipole correction) relaxed up to 6 Å on each side of the interface, and the same atoms of each slab alone, for up to three pairs of endings. The values are those of the pair with the highest work of separation less the cost of its two cuts, which is the potential's less what the bare slabs gain in DFT. Band edges are those of the unstrained bulk crystals in HSE06, plus any spin–orbit shift from r²SCAN in VASP, lined up by the atoms' potentials in each slab's middle, and followed to the interface along any field there.", "check_against_measurements": {"summary": "The valence offsets were compared with published measurements on 103 pairs, whatever face was measured, and the conduction offsets on 40, many of them derived from measured gaps. They were 0.91 and 0.93 eV off (root mean square). Half of the valence offsets were within 0.38 eV, but 19 missed by over 1 eV, and the worst by 3.9 eV. Sorted afterwards, those with a face that is said to be made neutral by a partly filled plane, or with a warning of a field, did no better than predicting no change, and those with a gap of over 6 eV were about 1.2 eV off. The work and the dipole are unchecked. About a fifth of the library was added after this comparison: most of its magnets, ordered alloys and semimetals, every crystal of over 24 atoms, and those with Pr, Nd or a noble gas.", "properties": {"valence offset": {"bar": "missed, with a mean error in a change of 0.92 eV, against a bar of 0.35 and 1.76 for predicting no change", "least_change_taken_as_resolved": "0.95 eV"}, "conduction offset": {"bar": "missed, with a mean error in a change of 0.70 eV, against a bar of 0.35 and 1.42 for predicting no change", "least_change_taken_as_resolved": "0.95 eV"}}}, "warnings": ["Nothing tests how far the two crystals would react in time, or whether this interface could be grown. Other faces, endings or oxygen contents can give very different values."], "caution": "Some of these results are doubtful; see the notes after them.", "substrate": {"formula": "BaGeF6", "space_group": "R-3m", "lattice_lengths_A": [7.271, 7.271, 7.058], "face": "(11-20)", "cells_in_the_ending": 1, "outer_planes_before_relaxing": "F₂, BaGeF₂ at 1.3 Å, F₂ at 2.5 Å", "on_the_relaxed_bare_face": "each element's outermost atom lies at a depth of 0.0 Å for F, 1.2 Å for Ge and 1.4 Å for Ba", "hse06_gap_eV": 8.56, "r2scan_rvv10_gap_without_spin_orbit_coupling_eV": 7.0, "spin_orbit_coupling_included": true, "bare_ionisation_energy_eV": 10.7, "bare_electron_affinity_eV": 2.14}, "film": {"formula": "MgF2", "space_group": "P4_2/mnm", "lattice_lengths_A": [4.586, 4.586, 3.027], "face": "(100)", "cells_in_the_ending": 1, "outer_planes_before_relaxing": "F, Mg at 0.9 Å, F at 1.8 Å, F at 2.3 Å", "on_the_relaxed_bare_face": "each element's outermost atom lies at a depth of 0.0 Å for F and 0.9 Å for Mg", "note": "The lattice lengths are the unstrained crystal's, and the bare levels the strained film's.", "hse06_gap_eV": 9.63, "r2scan_rvv10_gap_without_spin_orbit_coupling_eV": 8.14, "spin_orbit_coupling_included": false, "bare_ionisation_energy_eV": 11.42, "bare_electron_affinity_eV": 1.79}, "fit": "6 cells of MgF₂(100) on 3 of BaGeF₆(11-20), with [001] along [1-102], in 88.9 Å² and 264 atoms; the film is strained by +4.2% and +2.4% in the plane and −3.3% along its normal", "values": {"valence_offset_eV": 0.25, "conduction_offset_eV": 1.33, "work_of_separation_J_per_m2": 0.4, "shortest_distance_across_A": 2.0, "interface_dipole_eV": 0.98, "alignment": "staggered (type II), with the lower conduction edge in BaGeF₆ and the higher valence edge in MgF₂"}, "standard_errors": {}, "definitions": {"valence_offset_eV": "The film's valence edge less the substrate's.", "conduction_offset_eV": "The film's conduction edge less the substrate's.", "work_of_separation_J_per_m2": "The energy to part the interface into two relaxed slabs, with the film still strained.", "shortest_distance_across_A": "The shortest distance between an atom of the substrate and one of the film.", "interface_dipole_eV": "How far joining raises the film's levels against the substrate's, from where a common vacuum level puts them."}, "search": ["the learned potential PET-MAD, with D3's dispersion, relaxed 32 placings, and has a work of separation of 0.41 J/m² for this one", "BaGeF₆ ends, before relaxing and in one cell of its face, in F₂, BaGeF₂ at 1.3 Å, F₂ at 2.5 Å", "MgF₂ ends, before relaxing and in one cell of its face, in F, Mg at 0.9 Å, F at 1.8 Å, F at 2.3 Å"], "other_endings": [], "bonding": "shortest distance across 2.00 Å (Mg–F, the film's atom first); contacts within 1.17 times their covalent radii and 0.7 Å of both atoms' shortest: Mg–F 4.5 per nm² at 2.00–2.11 Å, F–Ba 5.6 per nm² at 2.57–2.95 Å", "structure": {"cell_A": [[-1.361, 6.157, 0.0], [-14.436, 0.0, 0.0], [0.0, 0.0, 50.4]], "symbols": "F F Ba Ge F F F F F F Ba Ge F F F F F F Ba Ge F F F F F F Ba Ge F F F F F F Ba Ge F F F F F F Ba Ge F F F F F F Ba Ge F F F F F F Ba Ge F F F F F F Ba Ge F F F F F F Ba Ge F F F F F F Ba Ge F F F F F F Ba Ge F F F F F F Ba Ge F F F F F F Ba Ge F F F F F F Ba Ge F F F F F Mg F F Mg F F Mg F F Mg F F Mg F F Mg F F Mg F F Mg F F Mg F F Mg F F Mg F F Mg F F Mg F F Mg F F Mg F F Mg F F Mg F F Mg F F Mg F F Mg F F Mg F F Mg F F Mg F F Mg F F Mg F F Mg F F Mg F F Mg F F Mg F F Mg F F Mg F F Mg F F Mg F F Mg F F Mg F F Mg F F Mg F F Mg F F Mg F F Mg F F Mg F F Mg F F Mg F F Mg F F Mg F F Mg F F Mg F F Mg F", "substrate_atoms": 120, "positions_from_the_learned_potential_A": [[-6.78, 3.78, 7.25], [-9.02, 2.37, 7.26], [-6.17, 6.15, 8.61], [-7.9, 3.07, 8.44], [-7.07, 1.45, 8.47], [-8.72, 4.7, 8.47], [-9.01, 2.46, 9.75], [-6.79, 3.69, 9.75], [-6.07, 0.59, 10.95], [-9.73, 5.57, 10.96], [-5.49, 3.08, 12.15], [-8.58, 6.16, 12.22], [-7.85, 4.51, 12.2], [-7.95, 1.64, 12.2], [-9.74, 5.57, 13.46], [-6.06, 0.59, 13.46], [-6.74, 3.67, 14.58], [-9.06, 2.49, 14.58], [-4.81, 0.0, 15.84], [-7.9, 3.08, 15.84], [-7.16, 1.43, 15.84], [-8.63, 4.73, 15.84], [-9.06, 2.49, 17.09], [-6.74, 3.67, 17.09], [-6.06, 0.59, 18.22], [-9.74, 5.57, 18.22], [-5.49, 3.07, 19.44], [-7.23, 0.0, 19.45], [-7.83, 4.53, 19.46], [-7.97, 1.64, 19.48], [-9.73, 5.57, 20.71], [-6.07, 0.62, 20.7], [-6.95, 3.25, 21.64], [-9.21, 2.48, 22.44], [-10.95, 6.11, 23.14], [-7.76, 3.18, 23.24], [-7.21, 1.48, 23.56], [-8.43, 4.85, 22.96], [-8.51, 3.3, 24.86], [-6.26, 3.88, 23.88], [-1.97, 3.78, 7.25], [-4.21, 2.37, 7.26], [-15.8, 6.15, 8.61], [-3.09, 3.07, 8.44], [-2.26, 1.45, 8.47], [-3.91, 4.7, 8.47], [-4.19, 2.46, 9.75], [-1.97, 3.69, 9.75], [-1.26, 0.59, 10.95], [-4.92, 5.57, 10.96], [-0.68, 3.08, 12.15], [-3.77, 6.16, 12.22], [-3.04, 4.51, 12.2], [-3.13, 1.64, 12.2], [-4.93, 5.57, 13.46], [-1.25, 0.59, 13.46], [-1.93, 3.67, 14.58], [-4.25, 2.49, 14.58], [-0.0, 0.0, 15.84], [-3.09, 3.08, 15.84], [-2.35, 1.43, 15.84], [-3.82, 4.73, 15.84], [-4.25, 2.49, 17.09], [-1.93, 3.67, 17.09], [-1.25, 0.59, 18.22], [-4.93, 5.57, 18.22], [-15.08, 3.06, 19.5], [-3.75, 6.13, 19.47], [-3.01, 4.48, 19.48], [-3.14, 1.61, 19.56], [-4.88, 5.5, 20.74], [-1.22, 0.54, 20.72], [-1.81, 3.65, 22.41], [-4.18, 2.72, 22.23], [-4.85, 0.13, 22.98], [-2.98, 2.92, 23.56], [-2.37, 1.27, 23.15], [-3.57, 4.57, 23.98], [-4.17, 2.11, 24.68], [-1.89, 2.92, 24.97], [-11.59, 3.78, 7.25], [-13.83, 2.37, 7.26], [-10.98, 6.15, 8.61], [-12.71, 3.07, 8.44], [-11.88, 1.45, 8.47], [-13.53, 4.7, 8.47], [-13.82, 2.46, 9.75], [-11.6, 3.69, 9.75], [-10.88, 0.59, 10.95], [-14.54, 5.57, 10.96], [-10.31, 3.08, 12.15], [-13.39, 6.16, 12.22], [-12.66, 4.51, 12.2], [-12.76, 1.64, 12.2], [-14.55, 5.57, 13.46], [-10.87, 0.59, 13.46], [-11.55, 3.67, 14.58], [-13.87, 2.49, 14.58], [-9.62, 0.0, 15.84], [-12.71, 3.08, 15.84], [-11.98, 1.43, 15.84], [-13.45, 4.73, 15.84], [-13.87, 2.49, 17.09], [-11.55, 3.67, 17.09], [-10.87, 0.59, 18.22], [-14.55, 5.57, 18.22], [-10.29, 3.06, 19.44], [-13.38, 6.14, 19.47], [-12.66, 4.49, 19.43], [-12.76, 1.62, 19.51], [-14.52, 5.52, 20.73], [-10.84, 0.56, 20.7], [-11.58, 3.53, 21.71], [-13.9, 2.44, 22.0], [-15.74, 6.14, 23.23], [-12.59, 3.0, 23.09], [-11.98, 1.31, 23.07], [-13.26, 4.67, 23.12], [-13.58, 2.51, 24.53], [-11.28, 3.5, 24.17], [-12.8, 3.0, 43.15], [-11.91, 1.58, 42.19], [-11.21, 3.36, 41.34], [-13.23, 1.29, 40.8], [-14.47, 2.62, 39.92], [-10.44, 1.91, 39.04], [-13.07, 2.94, 38.57], [-11.84, 1.6, 37.68], [-11.29, 3.34, 36.81], [-13.24, 1.28, 36.34], [-14.47, 2.62, 35.47], [-10.44, 1.92, 34.59], [-13.07, 2.94, 34.12], [-11.84, 1.6, 33.25], [-11.29, 3.34, 32.37], [-13.24, 1.28, 31.9], [-14.47, 2.62, 31.03], [-10.44, 1.91, 30.13], [-13.02, 2.93, 29.71], [-11.82, 1.63, 28.75], [-11.28, 3.35, 27.75], [-13.15, 1.42, 27.35], [-14.68, 2.74, 26.21], [-10.21, 1.54, 25.61], [-8.22, 4.02, 43.15], [-7.32, 2.61, 42.19], [-6.62, 4.38, 41.34], [-8.64, 2.31, 40.8], [-9.89, 3.65, 39.92], [-5.86, 2.94, 39.04], [-8.49, 3.96, 38.57], [-7.25, 2.63, 37.68], [-6.7, 4.36, 36.81], [-8.65, 2.31, 36.34], [-9.89, 3.65, 35.47], [-5.85, 2.94, 34.59], [-8.49, 3.97, 34.12], [-7.25, 2.63, 33.25], [-6.7, 4.36, 32.37], [-8.65, 2.31, 31.9], [-9.89, 3.65, 31.03], [-5.84, 2.93, 30.17], [-8.46, 3.92, 29.76], [-7.21, 2.64, 28.76], [-6.64, 4.45, 28.13], [-8.65, 2.31, 27.46], [-9.95, 3.43, 26.23], [-6.14, 2.85, 26.2], [-13.49, 6.07, 43.15], [-12.59, 4.66, 42.19], [-10.52, 0.28, 41.34], [-13.91, 4.36, 40.8], [-15.16, 5.7, 39.92], [-11.12, 4.99, 39.04], [-13.75, 6.02, 38.57], [-12.52, 4.68, 37.68], [-10.61, 0.26, 36.81], [-13.92, 4.36, 36.34], [-15.15, 5.7, 35.47], [-11.12, 4.99, 34.59], [-13.75, 6.02, 34.12], [-12.52, 4.68, 33.25], [-10.61, 0.26, 32.37], [-13.92, 4.36, 31.9], [-15.15, 5.7, 31.03], [-11.13, 4.98, 30.14], [-13.79, 6.02, 29.64], [-12.53, 4.62, 28.77], [-10.64, 0.19, 27.94], [-13.97, 4.31, 27.48], [-15.11, 5.85, 26.78], [-10.44, 5.24, 25.54], [-7.54, 0.94, 43.15], [-8.01, 5.69, 42.19], [-5.94, 1.3, 41.34], [-9.32, 5.39, 40.8], [-9.21, 0.57, 39.92], [-6.54, 6.02, 39.04], [-7.8, 0.89, 38.57], [-7.93, 5.7, 37.68], [-6.02, 1.28, 36.81], [-9.33, 5.39, 36.34], [-9.21, 0.57, 35.47], [-6.53, 6.02, 34.59], [-7.81, 0.89, 34.12], [-7.93, 5.7, 33.25], [-6.02, 1.28, 32.37], [-9.33, 5.39, 31.9], [-9.21, 0.57, 31.03], [-6.55, 6.02, 30.27], [-7.81, 0.92, 29.72], [-7.94, 5.69, 28.94], [-5.92, 1.2, 28.1], [-9.25, 5.39, 27.6], [-9.12, 0.51, 26.81], [-6.45, 5.99, 25.63], [-2.95, 1.97, 43.15], [-2.06, 0.55, 42.19], [-1.35, 2.33, 41.34], [-3.38, 0.26, 40.8], [-4.62, 1.6, 39.92], [-0.59, 0.89, 39.04], [-3.22, 1.91, 38.57], [-1.99, 0.57, 37.68], [-1.44, 2.31, 36.81], [-3.39, 0.25, 36.34], [-4.62, 1.6, 35.47], [-0.59, 0.89, 34.59], [-3.22, 1.92, 34.12], [-1.99, 0.57, 33.25], [-1.44, 2.31, 32.37], [-3.39, 0.25, 31.9], [-4.62, 1.6, 31.03], [-0.6, 0.9, 30.13], [-3.23, 1.91, 29.63], [-2.0, 0.6, 28.72], [-1.46, 2.37, 27.79], [-3.33, 0.26, 27.31], [-4.74, 1.57, 26.58], [-0.53, 0.79, 25.74], [-3.63, 5.05, 43.15], [-2.74, 3.63, 42.19], [-2.03, 5.41, 41.34], [-4.06, 3.34, 40.8], [-5.3, 4.68, 39.92], [-1.27, 3.96, 39.04], [-3.9, 4.99, 38.57], [-2.67, 3.65, 37.68], [-2.12, 5.39, 36.81], [-4.07, 3.33, 36.34], [-5.3, 4.68, 35.47], [-1.27, 3.97, 34.59], [-3.9, 4.99, 34.12], [-2.67, 3.65, 33.25], [-2.12, 5.39, 32.37], [-4.07, 3.33, 31.9], [-5.3, 4.68, 31.03], [-1.28, 3.95, 30.15], [-3.92, 5.0, 29.65], [-2.68, 3.65, 28.77], [-2.1, 5.38, 27.96], [-3.98, 3.4, 27.29], [-5.49, 4.6, 26.62], [-14.82, 4.79, 25.27]], "relaxed_positions_A": [[-6.78, 3.78, 7.25], [-9.02, 2.37, 7.26], [-6.17, 6.15, 8.61], [-7.9, 3.07, 8.44], [-7.07, 1.45, 8.47], [-8.72, 4.7, 8.47], [-9.01, 2.46, 9.75], [-6.79, 3.69, 9.75], [-6.07, 0.59, 10.95], [-9.73, 5.57, 10.96], [-5.49, 3.08, 12.15], [-8.58, 6.16, 12.22], [-7.85, 4.51, 12.2], [-7.95, 1.64, 12.2], [-9.74, 5.57, 13.46], [-6.06, 0.59, 13.46], [-6.74, 3.67, 14.58], [-9.06, 2.49, 14.58], [-4.81, 0.0, 15.84], [-7.9, 3.08, 15.84], [-7.16, 1.43, 15.84], [-8.63, 4.73, 15.84], [-9.06, 2.49, 17.09], [-6.74, 3.67, 17.09], [-6.06, 0.59, 18.22], [-9.74, 5.57, 18.22], [-5.48, 3.07, 19.47], [-7.23, 0.0, 19.46], [-7.83, 4.54, 19.46], [-7.97, 1.64, 19.47], [-9.73, 5.57, 20.71], [-6.07, 0.62, 20.7], [-6.98, 3.23, 21.6], [-9.23, 2.49, 22.42], [-10.98, 6.12, 23.17], [-7.77, 3.19, 23.21], [-7.24, 1.49, 23.53], [-8.44, 4.86, 22.92], [-8.52, 3.31, 24.83], [-6.25, 3.88, 23.83], [-1.97, 3.78, 7.25], [-4.21, 2.37, 7.26], [-15.8, 6.15, 8.61], [-3.09, 3.07, 8.44], [-2.26, 1.45, 8.47], [-3.91, 4.7, 8.47], [-4.19, 2.46, 9.75], [-1.97, 3.69, 9.75], [-1.26, 0.59, 10.95], [-4.92, 5.57, 10.96], [-0.68, 3.08, 12.15], [-3.77, 6.16, 12.22], [-3.04, 4.51, 12.2], [-3.13, 1.64, 12.2], [-4.93, 5.57, 13.46], [-1.25, 0.59, 13.46], [-1.93, 3.67, 14.58], [-4.25, 2.49, 14.58], [0.0, 0.0, 15.84], [-3.09, 3.08, 15.84], [-2.35, 1.43, 15.84], [-3.82, 4.73, 15.84], [-4.25, 2.49, 17.09], [-1.93, 3.67, 17.09], [-1.25, 0.59, 18.22], [-4.93, 5.57, 18.22], [-15.08, 3.06, 19.54], [-3.75, 6.13, 19.47], [-3.01, 4.49, 19.48], [-3.15, 1.61, 19.55], [-4.88, 5.51, 20.74], [-1.23, 0.55, 20.72], [-1.81, 3.66, 22.37], [-4.18, 2.72, 22.21], [-4.86, 0.14, 22.99], [-2.97, 2.93, 23.53], [-2.36, 1.27, 23.13], [-3.58, 4.57, 23.94], [-4.14, 2.11, 24.67], [-1.85, 2.97, 24.92], [-11.59, 3.78, 7.25], [-13.83, 2.37, 7.26], [-10.98, 6.15, 8.61], [-12.71, 3.07, 8.44], [-11.88, 1.45, 8.47], [-13.53, 4.7, 8.47], [-13.82, 2.46, 9.75], [-11.6, 3.69, 9.75], [-10.88, 0.59, 10.95], [-14.54, 5.57, 10.96], [-10.31, 3.08, 12.15], [-13.39, 6.16, 12.22], [-12.66, 4.51, 12.2], [-12.76, 1.64, 12.2], [-14.55, 5.57, 13.46], [-10.87, 0.59, 13.46], [-11.55, 3.67, 14.58], [-13.87, 2.49, 14.58], [-9.62, 0.0, 15.84], [-12.71, 3.08, 15.84], [-11.98, 1.43, 15.84], [-13.45, 4.73, 15.84], [-13.87, 2.49, 17.09], [-11.55, 3.67, 17.09], [-10.87, 0.59, 18.22], [-14.55, 5.57, 18.22], [-10.28, 3.06, 19.47], [-13.38, 6.14, 19.47], [-12.66, 4.49, 19.43], [-12.77, 1.62, 19.5], [-14.52, 5.53, 20.72], [-10.85, 0.56, 20.71], [-11.59, 3.51, 21.68], [-13.92, 2.43, 21.98], [-15.74, 6.13, 23.24], [-12.6, 3.0, 23.06], [-11.98, 1.3, 23.05], [-13.28, 4.66, 23.06], [-13.59, 2.52, 24.51], [-11.3, 3.5, 24.14], [-12.81, 2.99, 43.15], [-11.92, 1.58, 42.2], [-11.21, 3.35, 41.35], [-13.23, 1.28, 40.8], [-14.48, 2.62, 39.92], [-10.45, 1.91, 39.04], [-13.08, 2.94, 38.57], [-11.84, 1.6, 37.69], [-11.29, 3.33, 36.81], [-13.24, 1.28, 36.34], [-14.48, 2.62, 35.47], [-10.44, 1.91, 34.6], [-13.08, 2.94, 34.13], [-11.84, 1.6, 33.25], [-11.29, 3.33, 32.38], [-13.24, 1.28, 31.91], [-14.48, 2.62, 31.04], [-10.44, 1.91, 30.12], [-13.03, 2.93, 29.7], [-11.83, 1.63, 28.76], [-11.28, 3.35, 27.75], [-13.16, 1.43, 27.34], [-14.66, 2.72, 26.24], [-10.19, 1.54, 25.6], [-8.23, 4.02, 43.15], [-7.33, 2.6, 42.2], [-6.63, 4.38, 41.35], [-8.65, 2.31, 40.8], [-9.9, 3.65, 39.92], [-5.86, 2.93, 39.04], [-8.49, 3.96, 38.57], [-7.26, 2.62, 37.69], [-6.71, 4.36, 36.81], [-8.66, 2.3, 36.34], [-9.89, 3.65, 35.47], [-5.86, 2.94, 34.6], [-8.49, 3.97, 34.13], [-7.26, 2.62, 33.25], [-6.71, 4.36, 32.38], [-8.66, 2.3, 31.91], [-9.89, 3.65, 31.04], [-5.84, 2.93, 30.16], [-8.46, 3.92, 29.75], [-7.22, 2.63, 28.78], [-6.66, 4.45, 28.11], [-8.65, 2.31, 27.45], [-9.93, 3.44, 26.25], [-6.12, 2.86, 26.16], [-13.49, 6.07, 43.15], [-12.6, 4.66, 42.2], [-10.53, 0.27, 41.35], [-13.91, 4.36, 40.8], [-15.16, 5.7, 39.92], [-11.13, 4.99, 39.04], [-13.76, 6.01, 38.57], [-12.53, 4.68, 37.69], [-10.61, 0.25, 36.81], [-13.92, 4.36, 36.34], [-15.16, 5.7, 35.47], [-11.12, 4.99, 34.6], [-13.76, 6.02, 34.13], [-12.53, 4.68, 33.25], [-10.61, 0.25, 32.38], [-13.92, 4.36, 31.91], [-15.16, 5.7, 31.04], [-11.13, 4.98, 30.13], [-13.81, 6.02, 29.62], [-12.54, 4.62, 28.78], [-10.66, 0.19, 27.92], [-13.99, 4.29, 27.48], [-15.1, 5.84, 26.78], [-10.45, 5.24, 25.53], [-7.55, 0.94, 43.15], [-8.01, 5.68, 42.2], [-5.95, 1.3, 41.35], [-9.33, 5.39, 40.8], [-9.22, 0.57, 39.92], [-6.54, 6.01, 39.04], [-7.81, 0.88, 38.57], [-7.94, 5.7, 37.69], [-6.03, 1.28, 36.81], [-9.34, 5.38, 36.34], [-9.21, 0.57, 35.47], [-6.54, 6.02, 34.6], [-7.81, 0.89, 34.13], [-7.94, 5.7, 33.25], [-6.03, 1.28, 32.38], [-9.34, 5.38, 31.91], [-9.21, 0.57, 31.04], [-6.55, 6.02, 30.25], [-7.83, 0.91, 29.7], [-7.95, 5.68, 28.94], [-5.95, 1.2, 28.07], [-9.26, 5.37, 27.59], [-9.12, 0.51, 26.82], [-6.43, 6.0, 25.61], [-2.96, 1.97, 43.15], [-2.06, 0.55, 42.2], [-1.36, 2.33, 41.35], [-3.38, 0.26, 40.8], [-4.63, 1.59, 39.92], [-0.6, 0.88, 39.04], [-3.23, 1.91, 38.57], [-1.99, 0.57, 37.69], [-1.44, 2.31, 36.81], [-3.39, 0.25, 36.34], [-4.63, 1.6, 35.47], [-0.59, 0.89, 34.6], [-3.23, 1.91, 34.13], [-1.99, 0.57, 33.25], [-1.44, 2.31, 32.38], [-3.39, 0.25, 31.91], [-4.63, 1.6, 31.04], [-0.6, 0.9, 30.11], [-3.24, 1.91, 29.62], [-2.0, 0.6, 28.73], [-1.46, 2.36, 27.79], [-3.34, 0.26, 27.31], [-4.74, 1.59, 26.58], [-0.53, 0.79, 25.72], [-3.64, 5.05, 43.15], [-2.75, 3.63, 42.2], [-2.04, 5.41, 41.35], [-4.06, 3.34, 40.8], [-5.31, 4.67, 39.92], [-1.28, 3.96, 39.04], [-3.91, 4.99, 38.57], [-2.67, 3.65, 37.69], [-2.12, 5.38, 36.81], [-4.07, 3.33, 36.34], [-5.31, 4.67, 35.47], [-1.27, 3.96, 34.6], [-3.91, 4.99, 34.13], [-2.67, 3.65, 33.25], [-2.12, 5.38, 32.38], [-4.07, 3.33, 31.91], [-5.31, 4.67, 31.04], [-1.27, 3.95, 30.14], [-3.93, 5.0, 29.64], [-2.68, 3.65, 28.77], [-2.11, 5.38, 27.95], [-3.98, 3.4, 27.29], [-5.48, 4.61, 26.63], [-14.75, 4.84, 25.24]], "largest_force_eV_per_A": 0.064}, "notes_on_the_results": {"warnings": ["The joined cell has rearranged, moving an atom of F in MgF₂ by 1.4 Å, and another search could end elsewhere."]}, "run_times": ["structure search with the learned potential PET-MAD and D3 (264 atoms): 887 s on 16 vCPUs (AMD EPYC).", "r²SCAN+rVV10 potentials and edges of a bulk crystal in our DFT code, 2 runs (6 to 8 atoms): 3 to 5 s each on 16 vCPUs (AMD EPYC).", "HSE06 band edges of a bulk crystal in our DFT code, 2 runs (6 to 8 atoms): 5 to 10 s each on 16 vCPUs (Intel Xeon).", "r²SCAN+rVV10 relaxation of a slab in our DFT code, 3 runs (120 to 264 atoms): 123 to 1,321 s each on 16 vCPUs (AMD EPYC, Intel Xeon).", "r²SCAN+rVV10 single point of a slab in our DFT code, 3 runs (120 to 264 atoms): 93 to 455 s each on 16 vCPUs (AMD EPYC)."]}